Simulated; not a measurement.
{"material": "Pm-3m SrTl(110) on P-43m Cu₃TaSe₄(110)", "family": "metals on semiconductors and insulators", "design": {"substrate": "Cu3TaSe4", "film": "SrTl", "fit": 1}, "method": "One abrupt interface between two stoichiometric slabs in vacuum, at 0 K, with the film strained to the substrate. Indices are on the axes of each space group's standard setting. Each crystal was relaxed beforehand in r²SCAN+rVV10 in VASP. The learned potential PET-MAD ranked its faces and endings, and with D3 chose the arrangement, and but for magnetic metals and some other magnets set the film's thinning and inner displacements and each slab's far face, which DFT holds as they are. r²SCAN+rVV10 in our DFT code (PAW, 480 eV, dipole correction) relaxed up to 6 Å on each side of the interface, and the same atoms of each slab alone, for up to three pairs of endings. The values are those of the pair with the highest work of separation less the cost of its two cuts, which is the potential's less what the bare slabs gain in DFT. Band edges are those of the unstrained bulk crystals in HSE06, plus any spin–orbit shift from r²SCAN in VASP, lined up by the atoms' potentials in each slab's middle, and followed to the interface along any field there.", "check_against_measurements": {"summary": "The barriers were compared with published measurements on 249 pairs, whatever face was measured and with a pair's two barriers related by its measured gap, and were 0.45 eV off for electrons and 0.53 for holes (root mean square), with the largest misses on wide gaps. Their differences between two substrates under one metal beat predicting none, though for electrons only narrowly without the gaps of over 5 eV, but those between two metals on one substrate didn't: they were 0.44 eV off against 0.38, though 70% of those measured at 0.2 eV or more had the right sign. The works were compared with those of 62 pairs, mostly from liquid drops on ceramics or glass and then raised by 28% (the median by which the solid metals' calculated surface energies exceed their liquids' measured surface tensions), and were 0.76 J/m² too high on average, most of all on nitrides, SiC and diamond, and their differences were worse than predicting none (1.04 against 0.54 J/m²). The dipole is unchecked. Where two metals' barriers were calculated to differ by 0.65 eV or more, the measured difference was typically a third of that, so a ranking of metals is the calculation's, and may not hold in real contacts. The 25 electron barriers that were calculated at 0.6 eV or less, with 1.5 eV or more for holes, were 0.5 eV too low on average. About a fifth of the library was added after this comparison: most of its magnets, ordered alloys and semimetals, every crystal of over 24 atoms, and those with Pr, Nd or a noble gas. Eleven electron barriers with those metals, seven of them Cr's, were then 0.77 eV off, or 0.43 without Cr on BN, which was 2.2 eV too low. Three more were stopped unfinished.", "properties": {"electron barrier": {"bar": "missed, with an error in a change of substrate of 0.63 eV, against a bar of 0.40 and 1.31 for predicting no change", "least_change_taken_as_resolved": "0.65 eV"}, "hole barrier": {"bar": "missed, with an error in a change of substrate of 0.80 eV, against a bar of 0.40 and 1.71 for predicting no change", "least_change_taken_as_resolved": "0.8 eV"}}, "failed": {"a barrier's change between two metals on one substrate": "an error of 0.44 eV, against a bar of 0.40 and 0.38 for predicting no change", "work of separation": "an error in a change of 1.04 J/m², against a bar of 0.45 and 0.54 for predicting no change"}}, "known_limit": "Against measurements of liquid metals on crystals with a gap, this method's works of separation did worse than predicting no change. They are those of ideal, clean faces, and can be many times the measured ones, above all on diamond, SiC and nitrides.", "warnings": ["Nothing tests how far the two crystals would react in time, or whether this interface could be grown. Other faces, endings or oxygen contents can give very different values."], "caution": "Some of these results are doubtful; see the notes after them.", "substrate": {"formula": "Cu3TaSe4", "space_group": "P-43m", "lattice_lengths_A": [5.619, 5.619, 5.619], "face": "(110)", "cells_in_the_ending": 1, "outer_planes_before_relaxing": "CuSe, CuTaSe₂ at 2.0 Å (the cut goes through a plane of Cu₂Se₂, and leaves it partly filled, with CuSe)", "on_the_relaxed_bare_face": "each element's outermost atom lies at a depth of 0.0 Å for Se, 0.4 Å for Cu and 2.0 Å for Ta", "hse06_gap_eV": 2.39, "r2scan_rvv10_gap_without_spin_orbit_coupling_eV": 1.74, "spin_orbit_coupling_included": true, "bare_ionisation_energy_eV": 5.32, "bare_electron_affinity_eV": 2.92}, "film": {"formula": "SrTl", "space_group": "Pm-3m", "lattice_lengths_A": [4.033, 4.033, 4.033], "face": "(110)", "cells_in_the_ending": 1, "outer_planes_before_relaxing": "SrTl, SrTl at 2.9 Å", "on_the_relaxed_bare_face": "each element's outermost atom lies at a depth of 0.0 Å for Sr and 0.3 Å for Tl", "note": "The lattice lengths are the unstrained crystal's, and the bare levels the strained film's.", "bare_work_function_eV": 3.12}, "fit": "2 cells of SrTl(110) on 1 of Cu₃TaSe₄(110), with [1-10] along [001], in 44.7 Å² and 60 atoms; the film is strained by −1.5% and −1.5% in the plane and +0.9% along its normal", "values": {"electron_barrier_eV": 0.42, "hole_barrier_eV": 1.98, "work_of_separation_J_per_m2": 1.05, "shortest_distance_across_A": 2.63, "interface_dipole_eV": -0.22}, "standard_errors": {}, "definitions": {"electron_barrier_eV": "The substrate's conduction edge less the Fermi level.", "hole_barrier_eV": "The Fermi level less the substrate's valence edge.", "work_of_separation_J_per_m2": "The energy to part the interface into two relaxed slabs, with the film still strained.", "shortest_distance_across_A": "The shortest distance between an atom of the substrate and one of the film.", "interface_dipole_eV": "How far joining raises the film's levels against the substrate's, from where a common vacuum level puts them."}, "search": ["the learned potential PET-MAD, with D3's dispersion, relaxed 32 placings, and has a work of separation of 1.25 J/m² for this one", "Cu₃TaSe₄ ends, before relaxing and in one cell of its face, in CuSe, CuTaSe₂ at 2.0 Å (the cut goes through a plane of Cu₂Se₂, and leaves it partly filled, with CuSe)", "SrTl ends, before relaxing and in one cell of its face, in SrTl, SrTl at 2.9 Å"], "other_endings": [], "bonding": "shortest distance across 2.63 Å (Tl–Cu, the film's atom first); contacts within 1.17 times their covalent radii and 0.7 Å of both atoms' shortest: Tl–Cu 2.2 per nm² at 2.63 Å, Sr–Se 6.7 per nm² at 2.99–3.35 Å, Tl–Se 2.2 per nm² at 3.07 Å", "structure": {"cell_A": [[5.619, 0.0, 0.0], [0.0, 7.947, 0.0], [0.0, 0.0, 48.0]], "symbols": "Se Cu Cu Ta Se Se Se Cu Cu Se Cu Ta Se Se Se Cu Cu Se Cu Ta Se Se Se Cu Cu Se Cu Ta Se Se Se Cu Cu Se Cu Ta Se Se Cu Se Sr Tl Sr Tl Sr Tl Sr Tl Sr Tl Sr Tl Sr Tl Sr Tl Sr Tl Sr Tl", "substrate_atoms": 40, "positions_from_the_learned_potential_A": [[4.29, 4.2, 7.3], [3.06, 6.09, 7.79], [0.01, 4.0, 9.31], [2.81, 3.97, 9.26], [1.39, 6.02, 9.41], [1.41, 2.01, 9.25], [4.22, 0.0, 11.29], [2.75, 1.96, 11.27], [2.86, 5.93, 11.33], [4.2, 3.93, 11.28], [0.0, 0.0, 13.28], [2.81, 0.0, 13.28], [1.4, 2.0, 13.28], [1.4, 5.95, 13.28], [4.22, 3.97, 15.26], [2.81, 5.96, 15.27], [2.81, 1.99, 15.27], [4.22, 0.0, 15.28], [0.0, 3.97, 17.25], [2.81, 3.97, 17.25], [1.4, 5.97, 17.25], [1.4, 1.98, 17.25], [4.22, 0.0, 19.23], [2.81, 1.99, 19.24], [2.81, 5.96, 19.24], [4.22, 3.97, 19.25], [0.0, 0.0, 21.23], [2.81, 0.0, 21.23], [1.4, 2.0, 21.23], [1.4, 5.95, 21.23], [4.18, 4.07, 23.14], [2.75, 6.02, 23.27], [2.89, 2.04, 23.12], [4.23, 0.02, 23.24], [0.06, 3.98, 25.0], [2.82, 3.94, 25.16], [1.46, 5.98, 25.4], [1.41, 1.96, 25.04], [2.98, 5.84, 27.3], [4.32, 3.76, 27.06], [0.12, 5.18, 40.7], [2.93, 7.17, 40.43], [2.93, 5.18, 37.64], [0.13, 7.17, 37.86], [0.12, 5.18, 34.83], [2.93, 7.17, 34.83], [2.91, 5.22, 31.95], [0.09, 7.56, 31.41], [0.29, 5.22, 29.03], [3.07, 7.5, 29.31], [0.12, 1.2, 40.7], [2.93, 3.19, 40.43], [2.93, 1.21, 37.64], [0.13, 3.2, 37.86], [0.12, 1.21, 34.83], [2.93, 3.2, 34.83], [2.87, 1.19, 32.16], [5.61, 3.04, 31.72], [0.19, 1.0, 27.64], [2.74, 2.74, 29.41]], "relaxed_positions_A": [[4.29, 4.2, 7.3], [3.06, 6.09, 7.79], [0.01, 4.0, 9.31], [2.81, 3.97, 9.26], [1.39, 6.02, 9.41], [1.41, 2.01, 9.25], [4.22, 0.0, 11.29], [2.75, 1.96, 11.27], [2.86, 5.93, 11.33], [4.2, 3.93, 11.28], [0.0, 0.0, 13.28], [2.81, 0.0, 13.28], [1.4, 2.0, 13.28], [1.4, 5.95, 13.28], [4.22, 3.97, 15.26], [2.81, 5.96, 15.27], [2.81, 1.99, 15.27], [4.22, 0.0, 15.28], [0.0, 3.97, 17.25], [2.81, 3.97, 17.25], [1.4, 5.97, 17.25], [1.4, 1.98, 17.25], [4.22, 0.0, 19.23], [2.81, 1.99, 19.24], [2.81, 5.96, 19.24], [4.22, 3.97, 19.25], [0.0, 0.0, 21.23], [2.81, 0.0, 21.23], [1.4, 2.0, 21.23], [1.4, 5.95, 21.23], [4.23, 3.98, 23.09], [2.82, 5.96, 23.22], [2.84, 1.98, 23.17], [4.24, -0.01, 23.22], [0.12, 3.96, 24.98], [2.9, 3.94, 25.15], [1.55, 5.97, 25.33], [1.49, 1.96, 25.19], [2.94, 5.89, 27.33], [4.42, 3.96, 27.03], [0.04, 5.26, 40.84], [2.85, 7.25, 40.56], [2.85, 5.26, 37.78], [0.05, 7.25, 37.99], [0.05, 5.26, 34.96], [2.86, 7.25, 34.96], [2.81, 5.29, 32.13], [-0.05, 7.42, 31.9], [0.17, 5.37, 29.28], [2.95, 7.53, 29.38], [0.04, 1.29, 40.84], [2.85, 3.27, 40.56], [2.85, 1.29, 37.78], [0.05, 3.28, 37.99], [0.05, 1.29, 34.96], [2.86, 3.28, 34.96], [2.77, 1.26, 32.17], [5.56, 3.14, 31.87], [0.14, 1.27, 28.18], [2.79, 3.04, 29.46]], "largest_force_eV_per_A": 0.058}, "notes_on_the_results": {"warnings": ["Cu₃TaSe₄'s bare levels, and so the dipole, are those of its partly filled plane, and may be far from a real surface's. So may the line-up, where the crystals hardly bond."]}, "run_times": ["structure search with the learned potential PET-MAD and D3 (60 atoms): 110 s on 16 vCPUs (AMD EPYC).", "r²SCAN+rVV10 potentials and edges of a bulk crystal in our DFT code (8 atoms): 5 s on 16 vCPUs (AMD EPYC).", "HSE06 band edges of a bulk crystal in our DFT code (8 atoms): 12 s on 16 vCPUs (AMD EPYC).", "r²SCAN+rVV10 relaxation of a slab in our DFT code, 3 runs (20 to 60 atoms): 26 to 781 s each on 16 vCPUs (Intel Xeon).", "r²SCAN+rVV10 single point of a slab in our DFT code, 3 runs (20 to 60 atoms): 20 to 170 s each on 16 vCPUs (AMD EPYC, Intel Xeon)."]}